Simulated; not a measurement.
{"material": "R3m BaTiO₃(11-20) on P-4m2 Si₃Ge(112) [diamond structure (110)]", "family": "junctions of semiconductors and insulators", "design": {"substrate": "Si3Ge", "film": "BaTiO3 R3m", "fit": 1}, "method": "One abrupt interface between two stoichiometric slabs in vacuum, at 0 K, with the film strained to the substrate. The bulk runs that line the slabs up are on that build too, but HSE06's edges are from an earlier one, and keep the places that they have there against the middle of r²SCAN+rVV10's gap. Indices are on the axes of each space group's standard setting. Each crystal was relaxed beforehand in r²SCAN+rVV10 in VASP. The learned potential PET-MAD ranked its faces and endings, and with D3 chose the arrangement, and but for magnetic metals and some other magnets set the film's thinning and inner displacements and each slab's far face, which DFT at first holds as they are. On earlier builds of our DFT code (PAW, 480 eV, dipole correction), r²SCAN+rVV10 first relaxed up to 6 Å on each side of the interface, and the same atoms of each slab alone, for up to three pairs of endings. The reported pair is the one that then had the highest work of separation less the cost of its two cuts, which is the potential's less what the bare slabs gain in DFT. Our DFT code's own optimiser moved every atom of the film, in the joined cell and alone, and the substrate's outer layers in the joined cell. The bare substrate stayed as it was. In the joined cell the film also started from the evenly strained crystal's heights, and the lower result counts. Band edges are those of the unstrained bulk crystals in HSE06, plus any spin–orbit shift, lined up by the atoms' potentials in each slab's middle, and followed to the interface along any field there. The spin–orbit shifts of Si₃Ge and BaTiO₃ are from r²SCAN in VASP.", "check_against_measurements": {"summary": "The valence offsets were compared with published measurements on 103 pairs, whatever face was measured, and the conduction offsets on 40, many of them derived from measured gaps. They were 0.91 and 0.93 eV off (root mean square). Half of the valence offsets were within 0.38 eV, but 19 missed by over 1 eV, and the worst by 3.9 eV. Sorted afterwards, those with a face that is said to be made neutral by a partly filled plane, or with a warning of a field, did no better than predicting no change, and those with a gap of over 6 eV were about 1.2 eV off. The work and the dipole are unchecked. About a fifth of the library was added after this comparison: most of its magnets, ordered alloys and semimetals, every crystal of over 24 atoms, and those with Pr, Nd or a noble gas.", "properties": {"valence offset": {"bar": "missed, with a mean error in a change of 0.92 eV, against a bar of 0.35 and 1.76 for predicting no change", "least_change_taken_as_resolved": "0.95 eV"}, "conduction offset": {"bar": "missed, with a mean error in a change of 0.70 eV, against a bar of 0.35 and 1.42 for predicting no change", "least_change_taken_as_resolved": "0.95 eV"}}}, "warnings": ["Si₃Ge is a small ordered cell, which stands for a crystal whose mixed atoms are usually disordered. Its gap and band edges may differ from a random one's by a few tenths of an eV.", "Nothing tests how far the two crystals would react in time, or whether this interface could be grown. Other faces, endings or oxygen contents can give very different values."], "caution": "Some of these results are doubtful; see the notes after them.", "substrate": {"formula": "Si3Ge", "space_group": "P-4m2", "lattice_lengths_A": [3.868, 3.868, 5.496], "face": "(112)", "cells_in_the_ending": 1, "outer_planes_before_relaxing": "Si₃Ge, Si₃Ge at 2.0 Å", "on_the_relaxed_bare_face": "each element's outermost atom lies at a depth of 0.0 Å for Ge and 0.3 Å for Si", "hse06_gap_eV": 0.82, "r2scan_rvv10_gap_without_spin_orbit_coupling_eV": 0.48, "spin_orbit_coupling_included": true, "bare_ionisation_energy_eV": 5.23, "bare_electron_affinity_eV": 4.41}, "film": {"formula": "BaTiO3", "space_group": "R3m", "lattice_lengths_A": [5.654, 5.654, 6.944], "face": "(11-20)", "cells_in_the_ending": 1, "outer_planes_before_relaxing": "O, BaTiO at 1.4 Å, O₂ at 2.8 Å (the cut goes through a plane of O₂, and leaves it partly filled, with O)", "on_the_relaxed_bare_face": "each element's outermost atom lies at a depth of 0.0 Å for O, 1.1 Å for Ba and 1.3 Å for Ti", "note": "The lattice lengths are the unstrained crystal's, and the bare levels the strained film's.", "hse06_gap_eV": 3.67, "r2scan_rvv10_gap_without_spin_orbit_coupling_eV": 2.59, "spin_orbit_coupling_included": true, "bare_ionisation_energy_eV": 7.12, "bare_electron_affinity_eV": 3.45}, "fit": "2 cells of BaTiO₃(11-20) on 1 of Si₃Ge(112), with [1-102] along [1-10], in 42.4 Å² and 122 atoms; the film is strained by −3.1% and −3.5% in the plane, and started at +1.9% along its normal", "values": {"valence_offset_eV": null, "conduction_offset_eV": null, "work_of_separation_J_per_m2": null, "shortest_distance_across_A": 1.68, "interface_dipole_eV": null, "alignment": null}, "standard_errors": {"valence_offset_eV": null, "conduction_offset_eV": null, "interface_dipole_eV": null}, "definitions": {"valence_offset_eV": "The film's valence edge less the substrate's.", "conduction_offset_eV": "The film's conduction edge less the substrate's.", "work_of_separation_J_per_m2": "The energy to part the interface into two relaxed slabs, with the film still strained.", "shortest_distance_across_A": "The shortest distance between an atom of the substrate and one of the film.", "interface_dipole_eV": "How far joining raises the film's levels against the substrate's, from where a common vacuum level puts them.", "standard_errors": "Rough allowances for a field in a slab, charge in r²SCAN's bands or a semimetal's gap on the k-mesh. They aren't statistical, and leave out the method's own error."}, "search": ["Si₃Ge ends, before relaxing and in one cell of its face, in Si₃Ge, Si₃Ge at 2.0 Å", "BaTiO₃ ends, before relaxing and in one cell of its face, in O, BaTiO at 1.4 Å, O₂ at 2.8 Å (the cut goes through a plane of O₂, and leaves it partly filled, with O)", "Si₃Ge's indices are on its ordered cell's axes, and its (112) is the (110) face of its parent diamond structure", "the far face of Si₃Ge, away from the interface, is capped with hydrogen, which the count of atoms includes"], "other_endings": [], "bonding": "shortest distance across 1.68 Å (O–Si, the film's atom first); contacts within 1.17 times their covalent radii and 0.7 Å of both atoms' shortest: O–Si 4.7 per nm² at 1.68–1.69 Å, Ba–Ge 2.4 per nm² at 3.29 Å, Ba–Si 2.4 per nm² at 3.37 Å", "structure": {"cell_A": [[5.47, 0.0, 0.0], [0.0, 7.754, 0.0], [0.0, 0.0, 57.6]], "symbols": "Si Ge Si Si Si Ge Si Si Si Ge Si Si Si Ge Si Si Si Ge Si Si Si Ge Si Si Si Ge Si Si Si Ge Si Si Si Ge Si Si Si Ge Si Si Si Ge Si Si Si Ge Si Si H H H H O Ba Ti O O O Ba Ti O O O Ba Ti O O O Ba Ti O O O Ba Ti O O O Ba Ti O O O Ba Ti O O O Ba Ti O O O Ba Ti O O O Ba Ti O O O Ba Ti O O O Ba Ti O O O Ba Ti O O O Ba Ti O O", "substrate_atoms": 52, "positions_from_the_learned_potential_A": [[1.41, 3.8, 8.03], [2.72, 5.78, 8.05], [2.72, 1.87, 8.06], [1.35, 7.72, 8.07], [4.11, 1.85, 9.95], [0.01, 3.82, 9.96], [5.47, 7.69, 9.98], [4.1, 5.77, 9.99], [1.37, 7.66, 11.88], [2.73, 1.87, 11.9], [2.74, 5.75, 11.91], [1.37, 3.84, 11.93], [4.1, 5.72, 13.82], [0.0, 7.68, 13.84], [0.0, 3.8, 13.84], [4.1, 1.89, 13.86], [1.37, 3.79, 15.76], [2.74, 5.75, 15.78], [2.74, 1.88, 15.78], [1.37, 7.71, 15.8], [4.1, 1.86, 17.7], [0.0, 3.82, 17.72], [0.0, 7.7, 17.72], [4.1, 5.78, 17.74], [1.37, 7.69, 19.64], [2.74, 1.89, 19.65], [2.74, 5.77, 19.65], [1.37, 3.85, 19.67], [4.1, 5.76, 21.57], [0.0, 7.72, 21.59], [0.0, 3.84, 21.59], [4.1, 1.92, 21.61], [1.37, 3.83, 23.51], [2.74, 5.79, 23.53], [2.74, 1.91, 23.53], [1.37, 7.75, 23.55], [4.09, 1.88, 25.47], [5.47, 3.84, 25.46], [5.46, 7.72, 25.45], [4.1, 5.81, 25.52], [1.32, 7.7, 27.38], [2.71, 1.89, 27.44], [2.71, 5.8, 27.43], [1.36, 3.87, 27.41], [4.17, 5.78, 29.33], [0.13, 7.7, 29.4], [0.05, 3.85, 29.31], [4.21, 1.89, 29.35], [0.53, 3.8, 6.82], [3.62, 5.8, 6.81], [3.58, 1.84, 6.84], [0.48, 7.72, 6.85], [3.25, 1.92, 50.79], [1.9, 3.86, 49.71], [4.45, 1.92, 49.51], [4.8, 3.86, 49.65], [3.32, 1.92, 48.11], [0.63, 1.92, 48.2], [4.63, 3.85, 46.68], [1.85, 1.9, 46.69], [1.92, 3.87, 46.73], [0.55, 1.92, 45.29], [3.26, 1.92, 45.32], [1.92, 3.85, 43.79], [4.68, 1.89, 43.73], [4.62, 3.86, 43.86], [3.29, 1.92, 42.41], [0.52, 1.92, 42.44], [4.65, 3.85, 40.91], [1.94, 1.89, 40.85], [1.89, 3.86, 40.98], [0.55, 1.92, 39.53], [3.26, 1.92, 39.56], [1.92, 3.85, 38.03], [4.68, 1.89, 37.97], [4.62, 3.86, 38.1], [3.3, 1.91, 36.6], [0.54, 1.91, 36.59], [4.66, 3.85, 35.18], [1.91, 1.91, 35.15], [1.93, 3.85, 35.15], [0.62, 1.91, 33.64], [3.3, 1.91, 33.71], [1.97, 3.85, 32.07], [4.6, 1.92, 32.45], [4.73, 3.85, 32.35], [3.43, 1.92, 30.85], [3.25, 5.8, 50.79], [1.9, 7.74, 49.71], [4.45, 5.8, 49.51], [4.8, 7.74, 49.65], [3.32, 5.8, 48.11], [0.63, 5.8, 48.2], [4.63, 7.73, 46.68], [1.85, 5.78, 46.69], [1.92, 7.74, 46.73], [0.55, 5.8, 45.29], [3.26, 5.8, 45.32], [1.92, 7.72, 43.79], [4.68, 5.77, 43.73], [4.62, 7.74, 43.86], [3.29, 5.8, 42.41], [0.52, 5.8, 42.44], [4.65, 7.72, 40.91], [1.94, 5.77, 40.85], [1.89, 7.74, 40.98], [0.55, 5.8, 39.53], [3.26, 5.8, 39.56], [1.92, 7.72, 38.03], [4.68, 5.77, 37.97], [4.62, 7.74, 38.1], [3.3, 5.79, 36.59], [0.54, 5.79, 36.59], [4.66, 7.72, 35.18], [1.91, 5.78, 35.15], [1.93, 7.73, 35.15], [0.62, 5.79, 33.64], [3.3, 5.78, 33.7], [1.98, 7.73, 32.11], [4.6, 5.79, 32.44], [4.72, 7.73, 32.35], [3.42, 5.78, 30.85]], "relaxed_positions_A": [[1.41, 3.8, 8.03], [2.72, 5.78, 8.05], [2.72, 1.87, 8.06], [1.35, 7.72, 8.07], [4.11, 1.85, 9.95], [0.01, 3.82, 9.96], [5.47, 7.69, 9.98], [4.1, 5.77, 9.99], [1.37, 7.66, 11.88], [2.73, 1.87, 11.9], [2.74, 5.75, 11.91], [1.37, 3.84, 11.93], [4.1, 5.72, 13.82], [0.0, 7.68, 13.84], [0.0, 3.8, 13.84], [4.1, 1.89, 13.86], [1.37, 3.79, 15.76], [2.74, 5.75, 15.78], [2.74, 1.88, 15.78], [1.37, 7.71, 15.8], [4.1, 1.86, 17.7], [0.0, 3.82, 17.72], [0.0, 7.7, 17.72], [4.1, 5.78, 17.74], [1.37, 7.69, 19.64], [2.74, 1.89, 19.65], [2.74, 5.77, 19.65], [1.37, 3.85, 19.67], [4.1, 5.76, 21.57], [0.0, 7.72, 21.59], [0.0, 3.84, 21.59], [4.1, 1.92, 21.61], [1.37, 3.83, 23.51], [2.74, 5.79, 23.53], [2.74, 1.91, 23.53], [1.37, 7.75, 23.55], [4.08, 1.89, 25.49], [5.46, 3.84, 25.45], [5.46, 7.73, 25.45], [4.09, 5.81, 25.52], [1.31, 7.7, 27.4], [2.7, 1.9, 27.44], [2.7, 5.8, 27.43], [1.34, 3.87, 27.43], [4.11, 5.79, 29.36], [0.07, 7.7, 29.4], [-0.03, 3.87, 29.29], [4.16, 1.9, 29.38], [0.53, 3.8, 6.82], [3.62, 5.8, 6.81], [3.58, 1.84, 6.84], [0.48, 7.72, 6.85], [3.09, 1.92, 50.78], [1.75, 3.86, 49.72], [4.28, 1.92, 49.5], [4.64, 3.86, 49.61], [3.15, 1.92, 48.09], [0.47, 1.92, 48.17], [4.47, 3.86, 46.68], [1.66, 1.92, 46.71], [1.78, 3.86, 46.69], [0.38, 1.92, 45.29], [3.14, 1.92, 45.22], [1.74, 3.86, 43.84], [4.44, 1.92, 43.84], [4.51, 3.86, 43.8], [3.12, 1.92, 42.38], [0.4, 1.92, 42.36], [4.49, 3.86, 40.96], [1.73, 1.92, 40.99], [1.77, 3.86, 40.91], [0.39, 1.92, 39.48], [3.14, 1.92, 39.47], [1.76, 3.86, 38.09], [4.48, 1.92, 38.14], [4.51, 3.86, 38.02], [3.13, 1.92, 36.58], [0.41, 1.92, 36.56], [4.52, 3.86, 35.23], [1.75, 1.92, 35.26], [1.79, 3.86, 35.14], [0.5, 1.92, 33.62], [3.17, 1.93, 33.71], [1.83, 3.86, 32.11], [4.46, 1.92, 32.49], [4.6, 3.86, 32.36], [3.35, 1.91, 30.85], [3.09, 5.79, 50.78], [1.75, 7.73, 49.72], [4.28, 5.79, 49.5], [4.64, 7.73, 49.61], [3.15, 5.79, 48.09], [0.47, 5.79, 48.17], [4.47, 7.73, 46.68], [1.66, 5.79, 46.71], [1.78, 7.73, 46.69], [0.38, 5.8, 45.28], [3.14, 5.8, 45.22], [1.74, 7.73, 43.84], [4.44, 5.79, 43.84], [4.51, 7.73, 43.8], [3.12, 5.8, 42.38], [0.4, 5.8, 42.35], [4.49, 7.73, 40.96], [1.73, 5.79, 40.99], [1.77, 7.73, 40.91], [0.39, 5.8, 39.48], [3.14, 5.8, 39.47], [1.76, 7.73, 38.08], [4.48, 5.8, 38.14], [4.51, 7.73, 38.03], [3.13, 5.8, 36.58], [0.41, 5.8, 36.56], [4.52, 7.73, 35.23], [1.75, 5.79, 35.26], [1.79, 7.73, 35.12], [0.5, 5.79, 33.61], [3.17, 5.78, 33.71], [1.84, 7.73, 32.17], [4.46, 5.79, 32.49], [4.58, 7.73, 32.39], [3.32, 5.79, 30.85]], "largest_force_eV_per_A": 0.023}, "notes_on_the_results": {"warnings": ["Alone, the slab of Si₃Ge has states deep in its gap, as a face that isn't fully reconstructed does. Its bare levels, the dipole and the work may therefore be far from a real surface's, and so may the line-up where the crystals hardly bond.", "BaTiO₃'s bare levels, and so the dipole, are those of its partly filled plane, and may be far from a real surface's. So may the line-up, where the crystals hardly bond.", "The film is thin, and has vacuum above it, so one under an electrode could keep more polarisation. Where the cell is wide enough, it may have lost its field by splitting into columns that are polarised in opposite directions, in a pattern that depends on the cell and can differ between the joined cell and the film alone. The comparison with measurements had nearly rigid films, and doesn't test a freed one.", "In r²SCAN+rVV10 the joined cell has next to no gap, so charge may have passed between the crystals, which can keep the film polarised there. Its structure and bonding are less sure for that."], "why_null": "Values of valence_offset_eV, conduction_offset_eV, work_of_separation_J_per_m2, interface_dipole_eV and alignment that aren't known to be sound are left out."}, "run_times": ["structure search with the learned potential PET-MAD and D3 (122 atoms): 216 s on 16 vCPUs (Intel Xeon).", "r²SCAN+rVV10 potentials and edges of a bulk crystal in our DFT code, 2 runs (4 to 5 atoms): 4 to 8 s each on 16 vCPUs (AMD EPYC, Intel Xeon).", "HSE06 band edges of a bulk crystal in our DFT code, 2 runs (4 to 5 atoms): 6 to 7 s each on 16 vCPUs (AMD EPYC).", "r²SCAN+rVV10 relaxation of a slab in our DFT code, 3 runs (52 to 122 atoms): 110 to 337 s each on 16 vCPUs (AMD EPYC).", "r²SCAN+rVV10 single point of a slab in our DFT code, 3 runs (52 to 122 atoms): 29 to 245 s each on 16 vCPUs (AMD EPYC).", "r²SCAN+rVV10 single point of a slab in our DFT code, 3 runs (122 atoms): 108 to 126 s each on 16 vCPUs (AMD EPYC).", "r²SCAN+rVV10 single point of a slab in our DFT code, 3 runs (52 to 70 atoms): 26 to 80 s each on 8 vCPUs (AMD EPYC).", "potentials and band edges of a bulk crystal in our DFT code, in r²SCAN+rVV10, 2 runs (4 to 5 atoms): 4 to 7 s each on 16 vCPUs (AMD EPYC).", "r²SCAN+rVV10 relaxation of a slab in our DFT code, by its own optimiser, 2 runs (122 atoms): 20 to 21 s each on one H200.", "r²SCAN+rVV10 relaxation of a slab in our DFT code, by its own optimiser (70 atoms): 124 s on 32 vCPUs (Intel Xeon).", "HSE06 band edges of Si₃Ge, at listed points and over the zone, in our DFT code (4 atoms): 11 s on 16 vCPUs (AMD EPYC).", "HSE06 band edges of BaTiO₃, at listed points and over the zone, in our DFT code (5 atoms): 9 s on 16 vCPUs (AMD EPYC)."]}